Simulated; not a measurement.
{"series": "The (0001) films of Os (hcp), with N on the upper face", "what_changes": "the thickness", "about": "These values are gathered from the members' own records, and the series may have further members that aren't given here. A pair of members is compared in the methods that have both. The methods disagree on it if two put it in opposite orders, each by more than any stated margin, and it's otherwise too close to tell if one is within that margin. Signs are counted likewise. A percentage is null where the mean size is within the margin. Agreement between methods doesn't show that they're right.", "quantities": [{"quantity": "the ballistic conductance per area along [11-20], in 1/(fΩ m²)", "methods_and_checks": ["Plane-wave DFT in VASP, for perfect, free-standing cuts through the crystal, relaxed in r²SCAN, and scaled to each other method's lattice. The cover has one atom in every 2 repeats of the bare film, or 7.7 per nm². It's perfectly ordered, so it changes the bands but scatters nothing. Its atoms lie 2.7 Å apart, in rows that are 4.7 Å apart and run at 60° to [11-20] and 30° to [1-100]. PBEsol+SOC has spin–orbit coupling. Sizes are nominal. The ballistic conductance counts the open channels at 300 K, and isn't a resistivity. It hasn't been checked against measurements."], "members": [{"member": "0.65 nm, of Os6N", "r²SCAN": 1.12, "PBEsol": 1.15, "RPBE": 1.12, "PBEsol+SOC": 1.08}, {"member": "1.08 nm, of Os10N", "r²SCAN": 1.08, "PBEsol": 1.09, "RPBE": 1.08, "PBEsol+SOC": 1.02}], "agreement": {"margin": 0.04, "all methods": {"on_each_member's_sign": {"agree": 2, "disagree": 0}, "on_each_pair's_order": {"agree": 0, "disagree": 0, "too_close_to_tell": 1}}, "PBEsol against r²SCAN": {"on_each_member's_sign": {"agree": 2, "disagree": 0}, "on_each_pair's_order": {"agree": 0, "disagree": 0, "too_close_to_tell": 1}, "mean_difference": 0.02, "mean_absolute_difference_as_percent_of_the_mean_size": 1.8, "mean_absolute_difference_in_changes_between_members_as_percent_of_their_mean_size": 50.0}, "RPBE against r²SCAN": {"on_each_member's_sign": {"agree": 2, "disagree": 0}, "on_each_pair's_order": {"agree": 0, "disagree": 0, "too_close_to_tell": 1}, "mean_difference": 0.0, "mean_absolute_difference_as_percent_of_the_mean_size": 0.0, "mean_absolute_difference_in_changes_between_members_as_percent_of_their_mean_size": 0.0}, "PBEsol+SOC against r²SCAN": {"on_each_member's_sign": {"agree": 2, "disagree": 0}, "on_each_pair's_order": {"agree": 0, "disagree": 0, "too_close_to_tell": 1}, "mean_difference": -0.05, "mean_absolute_difference_as_percent_of_the_mean_size": 4.5, "mean_absolute_difference_in_changes_between_members_as_percent_of_their_mean_size": 50.0}}}, {"quantity": "the ballistic conductance per area along [1-100], in 1/(fΩ m²)", "methods_and_checks": ["Plane-wave DFT in VASP, for perfect, free-standing cuts through the crystal, relaxed in r²SCAN, and scaled to each other method's lattice. The cover has one atom in every 2 repeats of the bare film, or 7.7 per nm². It's perfectly ordered, so it changes the bands but scatters nothing. Its atoms lie 2.7 Å apart, in rows that are 4.7 Å apart and run at 60° to [11-20] and 30° to [1-100]. PBEsol+SOC has spin–orbit coupling. Sizes are nominal. The ballistic conductance counts the open channels at 300 K, and isn't a resistivity. It hasn't been checked against measurements."], "members": [{"member": "0.65 nm, of Os6N", "r²SCAN": 1.27, "PBEsol": 1.3, "RPBE": 1.26, "PBEsol+SOC": 1.23}, {"member": "1.08 nm, of Os10N", "r²SCAN": 1.21, "PBEsol": 1.22, "RPBE": 1.2, "PBEsol+SOC": 1.16}], "agreement": {"margin": 0.03, "all methods": {"on_each_member's_sign": {"agree": 2, "disagree": 0}, "on_each_pair's_order": {"agree": 1, "disagree": 0}}, "PBEsol against r²SCAN": {"on_each_member's_sign": {"agree": 2, "disagree": 0}, "on_each_pair's_order": {"agree": 1, "disagree": 0}, "mean_difference": 0.02, "mean_absolute_difference_as_percent_of_the_mean_size": 1.6, "mean_absolute_difference_in_changes_between_members_as_percent_of_their_mean_size": 33.3}, "RPBE against r²SCAN": {"on_each_member's_sign": {"agree": 2, "disagree": 0}, "on_each_pair's_order": {"agree": 1, "disagree": 0}, "mean_difference": -0.01, "mean_absolute_difference_as_percent_of_the_mean_size": 0.8, "mean_absolute_difference_in_changes_between_members_as_percent_of_their_mean_size": 0.0}, "PBEsol+SOC against r²SCAN": {"on_each_member's_sign": {"agree": 2, "disagree": 0}, "on_each_pair's_order": {"agree": 1, "disagree": 0}, "mean_difference": -0.045, "mean_absolute_difference_as_percent_of_the_mean_size": 3.6, "mean_absolute_difference_in_changes_between_members_as_percent_of_their_mean_size": 16.7}}}, {"quantity": "the adsorption energy over half a molecule, in eV", "methods_and_checks": ["Plane-wave DFT in VASP, for perfect, free-standing cuts through the crystal, relaxed in r²SCAN, and scaled to each other method's lattice. The cover has one atom in every 2 repeats of the bare film, or 7.7 per nm². It's perfectly ordered, so it changes the bands but scatters nothing. Its atoms lie 2.7 Å apart, in rows that are 4.7 Å apart and run at 60° to [11-20] and 30° to [1-100]. PBEsol+SOC has spin–orbit coupling. Sizes are nominal. The ballistic conductance counts the open channels at 300 K, and isn't a resistivity. It hasn't been checked against measurements."], "members": [{"member": "0.65 nm, of Os6N", "r²SCAN": -0.35, "PBEsol": -0.57, "RPBE": -0.02}, {"member": "1.08 nm, of Os10N", "r²SCAN": -0.76, "PBEsol": -0.96, "RPBE": -0.4}], "agreement": {"margin": 0.03, "all methods": {"on_each_member's_sign": {"agree": 1, "disagree": 0, "too_close_to_tell": 1}, "on_each_pair's_order": {"agree": 1, "disagree": 0}}, "PBEsol against r²SCAN": {"on_each_member's_sign": {"agree": 2, "disagree": 0}, "on_each_pair's_order": {"agree": 1, "disagree": 0}, "mean_difference": -0.21, "mean_absolute_difference_as_percent_of_the_mean_size": 37.8, "mean_absolute_difference_in_changes_between_members_as_percent_of_their_mean_size": 4.9}, "RPBE against r²SCAN": {"on_each_member's_sign": {"agree": 1, "disagree": 0, "too_close_to_tell": 1}, "on_each_pair's_order": {"agree": 1, "disagree": 0}, "mean_difference": 0.345, "mean_absolute_difference_as_percent_of_the_mean_size": 62.2, "mean_absolute_difference_in_changes_between_members_as_percent_of_their_mean_size": 7.3}}}]}